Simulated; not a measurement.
{"subject": "Diffusion of H as an interstitial along the coincidence interface of C54 TiSi2(001) with Si-terminated 3C-SiC(111)", "series": ["Interstitials diffusing along the coincidence interface of C54 TiSi2(001) with Si-terminated 3C-SiC(111), in which the moving element changes", "Diffusion of H as an interstitial along interfaces of TiSi2 (C54), in which the liner or cap changes"], "method": "Plane-wave PAW r²SCAN, at a cutoff of 510 eV, with no spin–orbit coupling, zero-point energy, tunnelling or entropy. The periodic cell has 119 sites and one defect, 8.2 Å from its images. Its size is fixed, as are the atoms at its second interface, 14.9 Å away through the TiSi2 and 10.3 Å on the other side. The perfect crystal's cell has 96 sites, and meshes that are about as dense. A learned potential proposed the defect's forms and the hops between them, some of several atoms at once, from 4.5 Å into the TiSi2, where heights are negative, to 1.0 Å beyond the interface. The guest wasn't tried on the sites of the SiC or inside that, where it may lie lower. An optimiser of ours then relaxed on r²SCAN's forces the forms that might be lowest, and the forms and saddles of the lowest routes, aiming at 0.03 eV/Å, on 6 k-points and with a Gaussian smearing of 0.25 eV. Those runs had no spin. Hops in which atoms pass from site to site in a ring round the cell, or that take an antisite about half its width from the rest of the defect, were left out. Each relaxed hop was traced from end to end, in steps that move no atom by more than about 0.7 Å, so a short one may have no points but its ends and its top. No frequencies were calculated. Each energy is a single point on 39 k-points, with a search for lower electronic states, extrapolated from a smearing of 0.15 eV. There the program solves a few k-points and interpolates to the rest, and the search's trials take a coarser mesh. The other methods are such single points on r²SCAN's deciding structures, on 39 k-points, scaled to their own volume of TiSi2: PBEsol (480 eV, lengths × 0.996) and RPBE (480 eV, lengths × 1.0114). Lengths, charges and moments are r²SCAN's. A route is a chain of hops that carries H on without end, at least partly along the named direction, and its migration barrier is its highest point over that defect's lowest form. Each migration barrier counts from the lowest state in its own cell, so where the interface binds the mover it can have a higher one than the crystal and still carry more.", "known_errors": "In random cases without a gap, a second search, twice as hard and on another potential, changed the easiest direction's value by 0.03 eV on average (2% of the mean value), and by over 0.1 eV in 4 of 32, and the other direction's by 0.02 eV on average (1% of the mean value), and by over 0.1 eV in 3 of 32. In tests, mostly of metals' grain boundaries, a new search in a cell of about twice the area changed the easiest direction's value by 0.15 eV on average (8% of the mean value), and by over 0.1 eV in 7 of 12, and the other direction's by 0.13 eV on average (6% of the mean value), and by over 0.1 eV in 3 of 11. One ordered boundary or interface at 0 K isn't a real one, which is more disordered and has many routes.", "lab_check": "This sort missed its lab check, of activation energies along wires' interfaces. Differences between liners or caps were off by 0.39 eV, or 128% of their measured size. Real liners and caps are often amorphous, and ours are crystals.", "clean_interface": {"method": "r²SCAN", "surface_cells_of_wire_and_partner": [3, 7], "angle_between_their_shortest_lattice_vectors_deg": 10.7, "wire_strain_percent": 0, "partner_principal_strains_percent": [1.6, 1.0], "wire_thickness_A": 14.9, "partner_thickness_A": 10.3, "wire_atoms_in_a_full_layer": 9, "wire_atoms_added_at_the_interface": 0, "wires_outer_layers": [{"atoms": 9, "spacing_from_the_partners_first_layer_A": 2.26}], "pairs_across_the_interface": {"Si-C": {"shortest_A": 3.11}, "Si-Si": {"shortest_A": 2.36, "within_2.66_A": {"pairs_per_nm2": 10.2, "mean_A": 2.51}}, "Ti-C": {"shortest_A": 2.49, "within_2.83_A": {"pairs_per_nm2": 3.4, "mean_A": 2.57}}, "Ti-Si": {"shortest_A": 2.61, "within_3.25_A": {"pairs_per_nm2": 15.3, "mean_A": 2.81}}}, "work_of_separation_J_m2": 2.83, "parted_face": "The faces keep the interface's own arrangement or number of atoms, so they aren't both perfect.", "work_of_adhesion_against_a_perfect_face_J_m2": 2.8, "work_of_parting_one_layer_within_the_wire_J_m2": 2.85, "found_by": "learned potentials' searches over translations and the number of the wire's formula units, with the lowest forms relaxed in r²SCAN. The orientation and termination were chosen, and the interface was kept sharp.", "antisites": "The clean interface already has Ti on a site of the crystal's Si (0.8 Å from the plane) and Si on a site of the crystal's Ti (1.4 Å from the plane). Sites here are named by their atoms in the clean cell. So a guest or vacancy in such an atom's place is really on the other sublattice, and its binding includes that antisite's removal, while the other element in its place restores the crystal's order."}, "in_the_perfect_crystal": [{"defect": "H as an interstitial", "searched": {"PET-MAD": {"starts": 29, "forms": 3, "paths": 83}, "r²SCAN": {"forms": 1, "paths": 2, "further_tops_looked_at": 7}}, "forms": [{"form": "A", "H": {"neighbours_A": {"Si": [1.79, 1.83], "Ti": [1.82, 1.85]}, "next_atom_beyond_those_A": 2.47, "Voronoi_volume_A3": 8.0, "Bader_charge_e": -0.68}, "over_the_lowest_form_eV": {"r²SCAN": 0.0}}], "main_hops": [{"hop": 1, "between_forms": ["A", "A"], "atoms_that_move_A": [["H", 1.82]], "H_at_the_top": {"neighbours_A": {"Si": [1.63], "Ti": [1.76, 1.77]}, "next_atom_beyond_those_A": 2.23, "Voronoi_volume_A3": 8.4, "Bader_charge_e": -0.74}, "top_over_its_two_ends_eV": {"r²SCAN": [0.19, 0.19]}, "top_over_the_lowest_form_eV": {"r²SCAN": 0.19}}, {"hop": 2, "between_forms": ["A", "A"], "atoms_that_move_A": [["H", 2.91]], "H_at_the_top": {"neighbours_A": {"Si": [1.67, 1.67], "Ti": [1.79]}, "next_atom_beyond_those_A": 2.38, "Voronoi_volume_A3": 8.5, "Bader_charge_e": -0.86}, "top_over_its_two_ends_eV": {"r²SCAN": [0.39, 0.39]}, "top_over_the_lowest_form_eV": {"r²SCAN": 0.39}}], "lowest_route_in_any_direction": {"hops_in_a_repeat": 4, "repeat_A": 4.75, "highest_hop": 2, "migration_barrier_eV": {"r²SCAN": 0.39, "PBEsol": 0.44, "RPBE": 0.38}}}], "at_the_interface": [{"defect": "H as an interstitial", "searched": {"PET-MAD": {"starts": 224, "forms": 69, "paths": 561}, "r²SCAN": {"forms": 13, "paths": 11, "further_tops_looked_at": 29}}, "forms": [{"form": "A", "H": {"height_A": -1.9, "neighbours_A": {"Ti": [1.81, 1.86, 1.92]}, "next_atom_beyond_those_A": 2.22, "Voronoi_volume_A3": 8.5, "Bader_charge_e": -0.56}, "over_the_lowest_form_eV": {"r²SCAN": 0.0}}, {"form": "B", "H": {"height_A": 0.38, "neighbours_A": {"Ti": [1.68], "Si": [1.79, 1.89, 2.03]}, "next_atom_beyond_those_A": 2.29, "Voronoi_volume_A3": 8.4, "Bader_charge_e": -0.66}, "over_the_lowest_form_eV": {"r²SCAN": 0.04}}, {"form": "C", "H": {"height_A": -1.47, "neighbours_A": {"Si": [1.68, 1.84], "Ti": [1.87]}, "next_atom_beyond_those_A": 2.46, "Voronoi_volume_A3": 10.8, "Bader_charge_e": -0.67}, "over_the_lowest_form_eV": {"r²SCAN": 0.33}}, {"form": "D", "H": {"height_A": -4.2, "neighbours_A": {"Ti": [1.84, 1.85], "Si": [1.86, 1.86]}, "next_atom_beyond_those_A": 2.46, "Voronoi_volume_A3": 8.3, "Bader_charge_e": -0.62}, "over_the_lowest_form_eV": {"r²SCAN": 0.33}}, {"form": "E", "H": {"height_A": -1.81, "neighbours_A": {"Si": [1.66, 2.14], "Ti": [1.85, 1.87]}, "next_atom_beyond_those_A": 2.47, "Voronoi_volume_A3": 8.9, "Bader_charge_e": -0.73}, "over_the_lowest_form_eV": {"r²SCAN": 0.41}}, {"form": "F", "H": {"height_A": -4.08, "neighbours_A": {"Si": [1.67, 1.67], "Ti": [1.83]}, "next_atom_beyond_those_A": 2.52, "Voronoi_volume_A3": 9.1, "Bader_charge_e": -0.77}, "over_the_lowest_form_eV": {"r²SCAN": 0.61}}, {"form": "G", "H": {"height_A": -2.69, "neighbours_A": {"Si": [1.64, 1.73], "Ti": [1.76]}, "next_atom_beyond_those_A": 2.48, "Voronoi_volume_A3": 9.1, "Bader_charge_e": -0.79}, "over_the_lowest_form_eV": {"r²SCAN": 0.74}}], "main_hops": [{"hop": 1, "between_forms": ["A", "E"], "atoms_that_move_A": [["H", 2.05]], "H_at_the_top": {"height_A": -1.77, "neighbours_A": {"Si": [1.57], "Ti": [1.68, 1.69]}, "next_atom_beyond_those_A": 2.73, "Voronoi_volume_A3": 9.3, "Bader_charge_e": -0.86}, "top_over_its_two_ends_eV": {"r²SCAN": [0.69, 0.27]}, "top_over_the_lowest_form_eV": {"r²SCAN": 0.69}}, {"hop": 2, "between_forms": ["D", "F"], "atoms_that_move_A": [["H", 1.78]], "H_at_the_top": {"height_A": -4.34, "neighbours_A": {"Si": [1.67, 1.68]}, "next_atom_beyond_those_A": 2.11, "Voronoi_volume_A3": 9.3, "Bader_charge_e": -0.73}, "top_over_its_two_ends_eV": {"r²SCAN": [0.37, 0.1]}, "top_over_the_lowest_form_eV": {"r²SCAN": 0.7}}, {"hop": 3, "between_forms": ["G", "D"], "atoms_that_move_A": [["H", 2.23]], "H_at_the_top": {"height_A": -2.97, "neighbours_A": {"Si": [1.63, 1.98], "Ti": [1.75]}, "next_atom_beyond_those_A": 2.27, "Voronoi_volume_A3": 9.3, "Bader_charge_e": -0.68}, "top_over_its_two_ends_eV": {"r²SCAN": [0.04, 0.44]}, "top_over_the_lowest_form_eV": {"r²SCAN": 0.77}}, {"hop": 4, "between_forms": ["C", "G"], "atoms_that_move_A": [["H", 2.01]], "H_at_the_top": {"height_A": -2.43, "neighbours_A": {"Si": [1.67, 1.85, 2.14], "Ti": [1.77]}, "next_atom_beyond_those_A": 2.63, "Voronoi_volume_A3": 8.8, "Bader_charge_e": -0.75}, "top_over_its_two_ends_eV": {"r²SCAN": [0.45, 0.04]}, "top_over_the_lowest_form_eV": {"r²SCAN": 0.78}}], "lowest_route_along_[110]": {"hops_in_a_repeat": 11, "repeat_A": {"[110]": 7.12, "the normal to [110]": 4.13}, "highest_hop": 4, "migration_barrier_eV": {"r²SCAN": 0.78, "PBEsol": 0.82, "RPBE": 0.75}}, "lowest_route_along_the_normal_to_[110]": {"hops_in_a_repeat": 11, "repeat_A": {"[110]": 7.12, "the normal to [110]": 4.13}, "highest_hop": 4, "migration_barrier_eV": {"r²SCAN": 0.78, "PBEsol": 0.82, "RPBE": 0.75}}}], "result": {"in the perfect crystal": {"migration_barrier_eV": {"r²SCAN": 0.39, "PBEsol": 0.44, "RPBE": 0.38}}, "along [110]": {"migration_barrier_eV": {"r²SCAN": 0.78, "PBEsol": 0.82, "RPBE": 0.75}}, "along the normal to [110]": {"migration_barrier_eV": {"r²SCAN": 0.78, "PBEsol": 0.82, "RPBE": 0.75}}, "segregation_energy_eV_negative_if_bound": {"r²SCAN": -0.29, "PBEsol": -0.3, "RPBE": -0.3}, "easiest_top_over_the_lowest_state_in_the_perfect_crystal_eV": {"r²SCAN": 0.49, "PBEsol": 0.52, "RPBE": 0.44}, "easiest_direction_less_the_perfect_crystal_eV": {"r²SCAN": 0.39, "PBEsol": 0.38, "RPBE": 0.37}, "agreement": "The methods agree on the sign. In r²SCAN, PBEsol and RPBE the migration barrier is higher along the interface. They span 0.02 eV, or 5% of the largest.", "with_the_segregation_energy_counted": {"about": "That difference plus the segregation energy is the change in the activation energy of the flux that this defect carries, while it's dilute and in equilibrium with the perfect crystal. A strongly bound one soon fills its sites, and then gains less. Another defect may carry more.", "easiest_direction_less_the_perfect_crystal_eV": {"r²SCAN": 0.1, "PBEsol": 0.08, "RPBE": 0.06}, "agreement": "The methods agree on the sign. In r²SCAN, PBEsol and RPBE that flux has a higher activation energy along the interface. They span 0.04 eV, or 40% of the largest."}, "log10_rates": {"about": "The common logarithm of (kT/h) exp(−E/kT), per second, with that migration barrier as E. The prefactor is assumed, and entropies and correlation are left out, so it may be off by a few powers of ten. It's for a defect that is already there.", "at_100_C": {"easiest direction": {"r²SCAN": 2.4, "PBEsol": 1.8, "RPBE": 2.8, "spread": 1.0}, "perfect crystal": {"r²SCAN": 7.6, "PBEsol": 6.9, "RPBE": 7.8, "spread": 0.9}}, "at_400_C": {"easiest direction": {"r²SCAN": 7.3, "PBEsol": 7.0, "RPBE": 7.5, "spread": 0.5}, "perfect crystal": {"r²SCAN": 10.2, "PBEsol": 9.9, "RPBE": 10.3, "spread": 0.4}}}}, "structures": {"of": "H as an interstitial, at the interface, relaxed in r²SCAN", "cell_A": [[7.1153, 4.1324, 0.0], [-7.1577, 4.1324, 0.0], [-0.29, -1.2874, 25.1803]], "interface_at_z_A": 12.59, "symbols": "Ti Si Si Ti Si Si Ti Si Si Si Si Si Si Si Si Si C C C C C C C Ti Si Si Ti Si Si Ti Si Si Ti Si Si Ti Si Si Ti Si Si Ti Si Si Ti Si Si Ti Si Si Ti Si Si Ti Si Si Ti Si Si Ti Si Si Ti Si Si Ti Si Si Si Si Ti Si Ti Si Si Si Si Si Si Si Si C C C C C C C Si Si Si Si Si Si Si C C C C C C C Si Si Si Si Si Si Si C C C C C C C Si Si Ti H", "lowest_form_A": [[0.91, 5.34, 23.76], [0.93, 2.02, 23.76], [2.78, 3.62, 23.83], [-1.34, 1.06, 23.67], [5.71, 2.69, 23.83], [1.05, -0.41, 23.82], [3.35, 1.14, 23.97], [-3.17, 2.8, 23.84], [-1.38, 4.42, 23.72], [-0.02, -0.04, 21.26], [-4.13, 3.52, 21.3], [2.01, 2.32, 21.26], [-1.06, 2.91, 21.24], [-2.12, 5.86, 21.26], [4.02, 4.67, 21.3], [0.96, 5.28, 21.22], [0.28, 1.77, 21.86], [3.36, 1.15, 21.79], [2.33, 4.12, 21.94], [-0.73, 4.65, 21.86], [5.43, 3.49, 21.93], [-2.76, 2.28, 21.94], [-5.85, 2.92, 21.94], [0.07, 4.5, 0.62], [2.4, 3.08, 0.89], [2.49, 5.97, 0.75], [4.75, 4.52, 0.74], [0.01, 7.24, 0.8], [0.13, 1.76, 0.77], [-4.6, 4.48, 0.74], [-2.32, 3.01, 0.74], [-2.27, 5.93, 0.89], [2.45, 4.53, 2.92], [2.49, 1.73, 2.92], [4.82, 3.14, 2.92], [0.1, 0.37, 2.92], [0.11, 5.88, 2.86], [-4.72, 3.12, 2.91], [-2.3, 4.47, 2.9], [-2.23, 1.75, 2.91], [0.04, 3.12, 2.85], [1.27, 2.45, 5.01], [-3.51, 5.2, 5.04], [3.67, 3.83, 5.04], [-1.11, 6.58, 5.02], [1.23, 5.19, 5.05], [-5.82, 3.82, 5.04], [-3.47, 2.46, 5.04], [-1.12, 1.04, 5.02], [-1.06, 3.86, 5.01], [3.67, 2.46, 7.19], [-3.48, 3.86, 7.18], [-1.17, 5.19, 7.16], [1.24, 6.58, 7.22], [1.31, 3.84, 7.13], [3.62, 5.19, 7.14], [-1.1, 2.46, 7.1], [6.08, 3.86, 7.14], [1.27, 1.02, 7.14], [-4.69, 4.51, 9.39], [-2.29, 3.09, 9.24], [-2.26, 5.92, 9.35], [0.12, 4.51, 9.26], [2.37, 3.09, 9.32], [2.52, 5.88, 9.29], [4.84, 4.51, 9.24], [-0.08, 7.21, 9.42], [0.17, 1.87, 9.14], [-4.41, 2.99, 11.49], [-2.37, 1.75, 11.38], [2.43, 4.47, 11.52], [2.91, 1.91, 11.48], [5.38, 3.3, 11.78], [0.12, 5.68, 11.5], [-4.13, 3.48, 13.78], [-1.05, 2.95, 13.69], [-2.12, 5.73, 13.74], [2.05, 2.26, 13.7], [0.93, 5.3, 13.77], [0.02, -0.05, 13.71], [4.06, 4.72, 13.69], [-3.81, 5.24, 14.45], [-0.72, 4.66, 14.44], [5.4, 3.46, 14.25], [2.34, 4.09, 14.27], [-5.83, 2.9, 14.41], [0.31, 1.72, 14.31], [-2.74, 2.32, 14.38], [-2.75, 2.31, 16.26], [0.31, 1.72, 16.23], [-0.74, 4.67, 16.29], [-3.8, 5.26, 16.29], [2.33, 4.09, 16.21], [-5.83, 2.91, 16.27], [5.39, 3.48, 16.2], [-2.43, 4.08, 16.9], [0.64, 3.49, 16.85], [-0.41, 6.45, 16.87], [3.7, 2.91, 16.84], [-4.46, 1.71, 16.86], [1.66, 0.54, 16.89], [-1.39, 1.12, 16.84], [-1.4, 1.12, 18.74], [1.67, 0.55, 18.77], [0.63, 3.48, 18.74], [-2.44, 4.08, 18.77], [3.7, 2.91, 18.75], [-4.45, 1.72, 18.76], [-0.42, 6.46, 18.75], [-1.08, 2.89, 19.36], [1.99, 2.33, 19.37], [0.96, 5.27, 19.36], [-2.1, 5.87, 19.37], [4.03, 4.67, 19.39], [-4.14, 3.47, 19.39], [-0.03, -0.04, 19.38], [0.07, 3.15, 11.39], [0.46, 0.59, 11.16], [-2.24, 4.41, 11.38], [-3.12, -0.41, 10.69]], "top_of_the_easiest_route_A": [[0.91, 5.34, 23.76], [0.93, 2.02, 23.76], [2.78, 3.62, 23.83], [-1.34, 1.06, 23.67], [5.71, 2.69, 23.83], [1.05, -0.41, 23.82], [3.35, 1.14, 23.97], [-3.17, 2.8, 23.84], [-1.38, 4.42, 23.72], [-0.02, -0.04, 21.26], [-4.13, 3.52, 21.3], [2.01, 2.32, 21.26], [-1.06, 2.91, 21.24], [-2.12, 5.86, 21.26], [4.02, 4.67, 21.3], [0.96, 5.28, 21.22], [0.28, 1.77, 21.86], [3.36, 1.15, 21.79], [2.33, 4.12, 21.94], [-0.73, 4.65, 21.86], [5.43, 3.49, 21.93], [-2.76, 2.28, 21.94], [-5.85, 2.92, 21.94], [0.06, 4.49, 0.62], [2.39, 3.07, 0.89], [2.48, 5.96, 0.75], [4.75, 4.51, 0.74], [0.01, 7.23, 0.8], [0.12, 1.75, 0.77], [-4.61, 4.46, 0.74], [-2.32, 3.0, 0.74], [-2.27, 5.92, 0.89], [2.44, 4.52, 2.91], [2.49, 1.72, 2.92], [4.82, 3.13, 2.92], [0.1, 0.36, 2.91], [0.11, 5.86, 2.86], [-4.72, 3.1, 2.91], [-2.3, 4.46, 2.9], [-2.24, 1.74, 2.91], [0.04, 3.1, 2.85], [1.27, 2.42, 5.01], [-3.52, 5.16, 5.04], [3.66, 3.79, 5.02], [-1.12, 6.54, 5.02], [1.22, 5.16, 5.04], [-5.82, 3.79, 5.03], [-3.47, 2.43, 5.03], [-1.12, 1.02, 5.01], [-1.06, 3.84, 5.01], [3.67, 2.43, 7.19], [-3.48, 3.83, 7.19], [-1.19, 5.16, 7.17], [1.23, 6.54, 7.22], [1.3, 3.8, 7.13], [3.66, 5.15, 7.1], [-1.11, 2.43, 7.1], [6.09, 3.82, 7.13], [1.27, 0.98, 7.14], [-4.71, 4.49, 9.42], [-2.29, 3.04, 9.24], [-2.29, 5.92, 9.39], [0.12, 4.49, 9.27], [2.41, 3.06, 9.37], [2.54, 5.65, 9.22], [4.86, 4.48, 9.23], [-0.12, 7.18, 9.41], [0.18, 1.88, 9.11], [-4.36, 2.94, 11.58], [-2.43, 1.64, 11.36], [2.38, 4.43, 11.62], [3.07, 1.98, 11.44], [5.38, 3.31, 11.78], [0.08, 5.66, 11.52], [-4.13, 3.5, 13.82], [-1.05, 2.97, 13.7], [-2.12, 5.74, 13.74], [2.04, 2.31, 13.67], [0.92, 5.32, 13.78], [0.01, -0.04, 13.7], [4.07, 4.74, 13.71], [-3.82, 5.27, 14.43], [-0.72, 4.68, 14.45], [5.4, 3.47, 14.26], [2.34, 4.12, 14.26], [-5.83, 2.93, 14.42], [0.31, 1.74, 14.3], [-2.73, 2.34, 14.4], [-2.75, 2.32, 16.27], [0.31, 1.73, 16.22], [-0.74, 4.68, 16.3], [-3.8, 5.28, 16.29], [2.33, 4.1, 16.21], [-5.83, 2.92, 16.28], [5.39, 3.49, 16.2], [-2.44, 4.09, 16.9], [0.64, 3.5, 16.85], [-0.41, 6.46, 16.88], [3.7, 2.93, 16.84], [-4.46, 1.72, 16.86], [1.66, 0.56, 16.89], [-1.39, 1.13, 16.84], [-1.39, 1.13, 18.74], [1.67, 0.56, 18.77], [0.63, 3.49, 18.74], [-2.44, 4.09, 18.77], [3.7, 2.92, 18.75], [-4.45, 1.72, 18.76], [-0.42, 6.47, 18.76], [-1.08, 2.9, 19.35], [1.99, 2.34, 19.37], [0.96, 5.27, 19.36], [-2.1, 5.87, 19.37], [4.03, 4.68, 19.39], [-4.14, 3.48, 19.39], [-0.03, -0.03, 19.38], [0.06, 3.12, 11.41], [0.3, 0.66, 11.14], [-2.25, 4.34, 11.38], [-5.23, 2.97, 10.16]]}, "run_times": ["search for forms and paths on the learned potential PET-MAD (120 atoms): 6,172 s on 16 vCPUs (AMD EPYC).", "r²SCAN relaxations of forms, paths and saddles in the DFT code, 39 runs (97 to 120 atoms): 53 to 1,612 s each on 8 vCPUs (AMD EPYC, Intel Xeon).", "search for forms and paths on the learned potential PET-MAD, 14 runs (97 to 120 atoms): 3 to 1,490 s each on 8 vCPUs (AMD EPYC, Intel Xeon).", "r²SCAN single point, with a search for lower electronic states, in the DFT code, 16 runs (96 to 120 atoms): 359 to 1,385 s each on 8 vCPUs (AMD EPYC, AMD EPYC 9755, Intel Xeon).", "PBEsol stresses of the perfect crystal, for its lattice, in the DFT code (6 atoms): 76 s on 16 vCPUs (AMD EPYC).", "PBEsol single point, with a search for lower electronic states, in the DFT code, 8 runs (96 to 120 atoms): 193 to 870 s each on 8 vCPUs (AMD EPYC, AMD EPYC 9755, Intel Xeon).", "RPBE stresses of the perfect crystal, for its lattice, in the DFT code (6 atoms): 59 s on 16 vCPUs (AMD EPYC).", "RPBE single point, with a search for lower electronic states, in the DFT code, 8 runs (96 to 120 atoms): 202 to 954 s each on 8 vCPUs (AMD EPYC, AMD EPYC 9755, Intel Xeon)."]}